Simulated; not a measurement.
{"series": "In clusters on Ir(111)", "what_changes": "the number of atoms", "about": "These values are gathered from the members' own records, and the series may have further members that aren't given here. A pair of members is compared in the methods that have both. The methods disagree on it if two put it in opposite orders, each by more than any stated margin, and it's otherwise too close to tell if one is within that margin. Signs are counted likewise. A percentage is null where the mean size is within the margin. Agreement between methods doesn't show that they're right.", "quantities": [{"quantity": "binding of the last atom, against a lone adatom, in eV", "methods_and_checks": ["Slab DFT in our DFT code, on the lowest flat and heaped clusters that a search with learned potentials and DFT found. Each semilocal method relaxed those, and any hybrid's or VASP's values are single points. A positive binding is a gain. One that breaks or much stretches a bond of the slab counts as reacted, and is used only where no other was found, or where most clusters react. A cluster is heaped if an atom sits on top of others, or stands over 1.2 Å above one and clearly further from the slab, so an upright one counts. Any other is called flat, and can be tilted, puckered or even three-dimensional. Either may be a saddle. This method missed our own marks against measurements. In r²SCAN+rVV10, dimers' binding on metals had a median error of 47% (0.09 eV; always guessing the measured median gives 34%), too strong in 6 of 14, with the right sign in 10 of 11 changes over 0.1 eV. Lone atoms' binding, nearly all on metals, had a median error of 26% (0.53 eV; always guessing the measured median gives 15%), too strong in 21 of 26, with the right sign in 48 of 62 changes over 0.1 eV. Whether the flat cluster of six is the lower gave the observed wetting in 50 of 59 pairs, and wrongly said 'wets' in 9 and 'does not wet' in 0, while guessing that metals alone are wetted gets 50. No nitride, silica or passivated face was among these. The search can miss a form's lowest cluster, and the slab, its mesh or a sheet's cell can be too small. A search of twice the effort from another seed, on 25 random pairs whose surface mostly stays intact, ended over 0.1 eV lower for 8 of 129 structures and as much higher for 1 (by at most 1.2 eV, or 11% of that one's binding against free atoms). It found 6 forms that the first hadn't, and missed 3. With a denser mesh (and a metal one layer thicker) or a wider sheet, the binding per atom of 12 clusters of four against free atoms moved by at most 0.09 eV (2%). Heaped less flat moved by at most 0.11 eV (10% of its mean size), but for one case whose new search missed the lowest heap, by 2.0 eV."], "members": [{"member": "2 atoms", "r²SCAN+rVV10": 0.05, "RPBE": -0.01, "PBEsol": 0.05}, {"member": "3 atoms", "r²SCAN+rVV10": 0.15, "RPBE": 0.01, "PBEsol": 0.18}, {"member": "4 atoms", "note": "Its own record lists doubts.", "r²SCAN+rVV10": 0.12, "RPBE": -0.03, "PBEsol": 0.09}, {"member": "5 atoms", "note": "Its own record lists doubts.", "r²SCAN+rVV10": 0.12, "RPBE": -0.04, "PBEsol": 0.09}, {"member": "6 atoms", "note": "Its own record lists doubts.", "r²SCAN+rVV10": 0.15, "RPBE": -0.06, "PBEsol": 0.17}], "agreement": {"margin": 0.05, "all methods": {"on_each_member's_sign": {"agree": 0, "disagree": 1, "too_close_to_tell": 4}, "on_each_pair's_order": {"agree": 0, "disagree": 0, "too_close_to_tell": 10}}, "RPBE against r²SCAN+rVV10": {"on_each_member's_sign": {"agree": 0, "disagree": 1, "too_close_to_tell": 4}, "on_each_pair's_order": {"agree": 0, "disagree": 0, "too_close_to_tell": 10}, "mean_difference": -0.144, "mean_absolute_difference_as_percent_of_the_mean_size": 122.0, "mean_absolute_difference_in_changes_between_members_as_percent_of_their_mean_size": null}, "PBEsol against r²SCAN+rVV10": {"on_each_member's_sign": {"agree": 4, "disagree": 0, "too_close_to_tell": 1}, "on_each_pair's_order": {"agree": 2, "disagree": 0, "too_close_to_tell": 8}, "mean_difference": -0.002, "mean_absolute_difference_as_percent_of_the_mean_size": 18.6, "mean_absolute_difference_in_changes_between_members_as_percent_of_their_mean_size": null}}}, {"quantity": "heaped less flat, for the whole cluster (positive if flat is lower), in eV", "methods_and_checks": ["Slab DFT in our DFT code, on the lowest flat and heaped clusters that a search with learned potentials and DFT found. Each semilocal method relaxed those, and any hybrid's or VASP's values are single points. A positive binding is a gain. One that breaks or much stretches a bond of the slab counts as reacted, and is used only where no other was found, or where most clusters react. A cluster is heaped if an atom sits on top of others, or stands over 1.2 Å above one and clearly further from the slab, so an upright one counts. Any other is called flat, and can be tilted, puckered or even three-dimensional. Either may be a saddle. This method missed our own marks against measurements. In r²SCAN+rVV10, dimers' binding on metals had a median error of 47% (0.09 eV; always guessing the measured median gives 34%), too strong in 6 of 14, with the right sign in 10 of 11 changes over 0.1 eV. Lone atoms' binding, nearly all on metals, had a median error of 26% (0.53 eV; always guessing the measured median gives 15%), too strong in 21 of 26, with the right sign in 48 of 62 changes over 0.1 eV. Whether the flat cluster of six is the lower gave the observed wetting in 50 of 59 pairs, and wrongly said 'wets' in 9 and 'does not wet' in 0, while guessing that metals alone are wetted gets 50. No nitride, silica or passivated face was among these. The search can miss a form's lowest cluster, and the slab, its mesh or a sheet's cell can be too small. A search of twice the effort from another seed, on 25 random pairs whose surface mostly stays intact, ended over 0.1 eV lower for 8 of 129 structures and as much higher for 1 (by at most 1.2 eV, or 11% of that one's binding against free atoms). It found 6 forms that the first hadn't, and missed 3. With a denser mesh (and a metal one layer thicker) or a wider sheet, the binding per atom of 12 clusters of four against free atoms moved by at most 0.09 eV (2%). Heaped less flat moved by at most 0.11 eV (10% of its mean size), but for one case whose new search missed the lowest heap, by 2.0 eV."], "members": [{"member": "4 atoms", "note": "Its own record lists doubts.", "r²SCAN+rVV10": 1.16, "RPBE": 0.72, "PBEsol": 1.03}, {"member": "5 atoms", "note": "Its own record lists doubts.", "r²SCAN+rVV10": 1.08, "RPBE": 0.7, "PBEsol": 0.93}, {"member": "6 atoms", "note": "Its own record lists doubts.", "r²SCAN+rVV10": 1.13, "RPBE": 0.69, "PBEsol": 1.04}], "agreement": {"margin": 0.05, "all methods": {"on_each_member's_sign": {"agree": 3, "disagree": 0}, "on_each_pair's_order": {"agree": 0, "disagree": 0, "too_close_to_tell": 3}}, "RPBE against r²SCAN+rVV10": {"on_each_member's_sign": {"agree": 3, "disagree": 0}, "on_each_pair's_order": {"agree": 0, "disagree": 0, "too_close_to_tell": 3}, "mean_difference": -0.42, "mean_absolute_difference_as_percent_of_the_mean_size": 37.4, "mean_absolute_difference_in_changes_between_members_as_percent_of_their_mean_size": 75.0}, "PBEsol against r²SCAN+rVV10": {"on_each_member's_sign": {"agree": 3, "disagree": 0}, "on_each_pair's_order": {"agree": 1, "disagree": 0, "too_close_to_tell": 2}, "mean_difference": -0.123, "mean_absolute_difference_as_percent_of_the_mean_size": 11.0, "mean_absolute_difference_in_changes_between_members_as_percent_of_their_mean_size": 75.0}}}]}